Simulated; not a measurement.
{"series": "Rh clusters on α-cristobalite SiO₂(101) with 4.9 F per nm²", "what_changes": "the number of atoms", "about": "These values are gathered from the members' own records, and the series may have further members that aren't given here. A pair of members is compared in the methods that have both. The methods disagree on it if two put it in opposite orders, each by more than any stated margin, and it's otherwise too close to tell if one is within that margin. Signs are counted likewise. A percentage is null where the mean size is within the margin. Agreement between methods doesn't show that they're right.", "quantities": [{"quantity": "binding of the last atom, against a lone adatom, in eV", "methods_and_checks": ["Slab DFT in our DFT code, on the lowest flat and heaped clusters that a search with learned potentials and DFT found. Each semilocal method relaxed those, and any hybrid's or VASP's values are single points. A positive binding is a gain. One that breaks or much stretches a bond of the slab counts as reacted, and is used only where no other was found, or where most clusters react. A cluster is heaped if an atom sits on top of others, or stands over 1.2 Å above one and clearly further from the slab, so an upright one counts. Any other is called flat, and can be tilted, puckered or even three-dimensional. Either may be a saddle. This method missed our own marks against measurements. In r²SCAN+rVV10, dimers' binding on metals had a median error of 47% (0.09 eV; always guessing the measured median gives 34%), too strong in 6 of 14, with the right sign in 10 of 11 changes over 0.1 eV. Lone atoms' binding, nearly all on metals, had a median error of 26% (0.53 eV; always guessing the measured median gives 15%), too strong in 21 of 26, with the right sign in 48 of 62 changes over 0.1 eV. Whether the flat cluster of six is the lower gave the observed wetting in 50 of 59 pairs, and wrongly said 'wets' in 9 and 'does not wet' in 0, while guessing that metals alone are wetted gets 50. No nitride, silica or passivated face was among these. The search can miss a form's lowest cluster, and the slab, its mesh or a sheet's cell can be too small. A search of twice the effort from another seed, on 25 random pairs whose surface mostly stays intact, ended over 0.1 eV lower for 8 of 129 structures and as much higher for 1 (by at most 1.2 eV, or 11% of that one's binding against free atoms). It found 6 forms that the first hadn't, and missed 3. With a denser mesh (and a metal one layer thicker) or a wider sheet, the binding per atom of 12 clusters of four against free atoms moved by at most 0.09 eV (2%). Heaped less flat moved by at most 0.11 eV (10% of its mean size), but for one case whose new search missed the lowest heap, by 2.0 eV."], "members": [{"member": "2 atoms", "note": "Its flat form's atoms differ in height by 0.9 Å, so that form isn't a level layer. A reacted structure lies 0.7 eV lower in r²SCAN+rVV10. Its own record lists doubts.", "r²SCAN+rVV10": 1.3, "PBEsol": 1.21, "rev-vdW-DF2": 1.78, "HSE06+D3(BJ)": 1.25}, {"member": "3 atoms", "note": "Its flat form's atoms differ in height by 1.5 Å, so that form isn't a level layer. A reacted structure lies 0.6 eV lower in r²SCAN+rVV10. Its own record lists doubts.", "r²SCAN+rVV10": 2.68, "PBEsol": 3.14, "rev-vdW-DF2": 2.8}, {"member": "4 atoms", "note": "Its flat form's atoms differ in height by 1.5 Å, so that form isn't a level layer. A reacted structure lies 0.5 eV lower in r²SCAN+rVV10. Its own record lists doubts.", "r²SCAN+rVV10": 3.15, "PBEsol": 3.61, "rev-vdW-DF2": 3.58}, {"member": "5 atoms", "note": "Its own record lists doubts.", "r²SCAN+rVV10": 3.04, "PBEsol": 3.21, "rev-vdW-DF2": 3.3}, {"member": "6 atoms", "note": "Its own record lists doubts.", "r²SCAN+rVV10": 3.13, "PBEsol": 3.03, "rev-vdW-DF2": 3.03}], "agreement": {"margin": 0.05, "all methods": {"on_each_member's_sign": {"agree": 5, "disagree": 0}, "on_each_pair's_order": {"agree": 7, "disagree": 2, "too_close_to_tell": 1}}, "PBEsol against r²SCAN+rVV10": {"on_each_member's_sign": {"agree": 5, "disagree": 0}, "on_each_pair's_order": {"agree": 7, "disagree": 2, "too_close_to_tell": 1}, "mean_difference": 0.18, "mean_absolute_difference_as_percent_of_the_mean_size": 9.6, "mean_absolute_difference_in_changes_between_members_as_percent_of_their_mean_size": 40.2}, "rev-vdW-DF2 against r²SCAN+rVV10": {"on_each_member's_sign": {"agree": 5, "disagree": 0}, "on_each_pair's_order": {"agree": 8, "disagree": 1, "too_close_to_tell": 1}, "mean_difference": 0.238, "mean_absolute_difference_as_percent_of_the_mean_size": 10.5, "mean_absolute_difference_in_changes_between_members_as_percent_of_their_mean_size": 35.4}}}, {"quantity": "energy per atom over the bulk metal, in eV", "methods_and_checks": ["Slab DFT in our DFT code, on the lowest flat and heaped clusters that a search with learned potentials and DFT found. Each semilocal method relaxed those, and any hybrid's or VASP's values are single points. A positive binding is a gain. One that breaks or much stretches a bond of the slab counts as reacted, and is used only where no other was found, or where most clusters react. A cluster is heaped if an atom sits on top of others, or stands over 1.2 Å above one and clearly further from the slab, so an upright one counts. Any other is called flat, and can be tilted, puckered or even three-dimensional. Either may be a saddle. This method missed our own marks against measurements. In r²SCAN+rVV10, dimers' binding on metals had a median error of 47% (0.09 eV; always guessing the measured median gives 34%), too strong in 6 of 14, with the right sign in 10 of 11 changes over 0.1 eV. Lone atoms' binding, nearly all on metals, had a median error of 26% (0.53 eV; always guessing the measured median gives 15%), too strong in 21 of 26, with the right sign in 48 of 62 changes over 0.1 eV. Whether the flat cluster of six is the lower gave the observed wetting in 50 of 59 pairs, and wrongly said 'wets' in 9 and 'does not wet' in 0, while guessing that metals alone are wetted gets 50. No nitride, silica or passivated face was among these. The search can miss a form's lowest cluster, and the slab, its mesh or a sheet's cell can be too small. A search of twice the effort from another seed, on 25 random pairs whose surface mostly stays intact, ended over 0.1 eV lower for 8 of 129 structures and as much higher for 1 (by at most 1.2 eV, or 11% of that one's binding against free atoms). It found 6 forms that the first hadn't, and missed 3. With a denser mesh (and a metal one layer thicker) or a wider sheet, the binding per atom of 12 clusters of four against free atoms moved by at most 0.09 eV (2%). Heaped less flat moved by at most 0.11 eV (10% of its mean size), but for one case whose new search missed the lowest heap, by 2.0 eV."], "members": [{"member": "2 atoms", "note": "Its flat form's atoms differ in height by 0.9 Å, so that form isn't a level layer. A reacted structure lies 0.7 eV lower in r²SCAN+rVV10. Its own record lists doubts.", "r²SCAN+rVV10": 4.27, "PBEsol": 4.63, "rev-vdW-DF2": 4.23}, {"member": "3 atoms", "note": "Its flat form's atoms differ in height by 1.5 Å, so that form isn't a level layer. A reacted structure lies 0.6 eV lower in r²SCAN+rVV10. Its own record lists doubts.", "r²SCAN+rVV10": 3.59, "PBEsol": 3.79, "rev-vdW-DF2": 3.59}, {"member": "4 atoms", "note": "Its flat form's atoms differ in height by 1.5 Å, so that form isn't a level layer. A reacted structure lies 0.5 eV lower in r²SCAN+rVV10. Its own record lists doubts.", "r²SCAN+rVV10": 3.13, "PBEsol": 3.25, "rev-vdW-DF2": 3.08}, {"member": "5 atoms", "note": "Its own record lists doubts.", "r²SCAN+rVV10": 2.88, "PBEsol": 3.0, "rev-vdW-DF2": 2.83}, {"member": "6 atoms", "note": "Its own record lists doubts.", "r²SCAN+rVV10": 2.7, "PBEsol": 2.87, "rev-vdW-DF2": 2.71}], "agreement": {"margin": 0.04, "all methods": {"on_each_member's_sign": {"agree": 5, "disagree": 0}, "on_each_pair's_order": {"agree": 10, "disagree": 0}}, "PBEsol against r²SCAN+rVV10": {"on_each_member's_sign": {"agree": 5, "disagree": 0}, "on_each_pair's_order": {"agree": 10, "disagree": 0}, "mean_difference": 0.194, "mean_absolute_difference_as_percent_of_the_mean_size": 5.9, "mean_absolute_difference_in_changes_between_members_as_percent_of_their_mean_size": 14.5}, "rev-vdW-DF2 against r²SCAN+rVV10": {"on_each_member's_sign": {"agree": 5, "disagree": 0}, "on_each_pair's_order": {"agree": 10, "disagree": 0}, "mean_difference": -0.026, "mean_absolute_difference_as_percent_of_the_mean_size": 0.9, "mean_absolute_difference_in_changes_between_members_as_percent_of_their_mean_size": 4.4}}}, {"quantity": "heaped less flat, for the whole cluster (positive if flat is lower), in eV", "methods_and_checks": ["Slab DFT in our DFT code, on the lowest flat and heaped clusters that a search with learned potentials and DFT found. Each semilocal method relaxed those, and any hybrid's or VASP's values are single points. A positive binding is a gain. One that breaks or much stretches a bond of the slab counts as reacted, and is used only where no other was found, or where most clusters react. A cluster is heaped if an atom sits on top of others, or stands over 1.2 Å above one and clearly further from the slab, so an upright one counts. Any other is called flat, and can be tilted, puckered or even three-dimensional. Either may be a saddle. This method missed our own marks against measurements. In r²SCAN+rVV10, dimers' binding on metals had a median error of 47% (0.09 eV; always guessing the measured median gives 34%), too strong in 6 of 14, with the right sign in 10 of 11 changes over 0.1 eV. Lone atoms' binding, nearly all on metals, had a median error of 26% (0.53 eV; always guessing the measured median gives 15%), too strong in 21 of 26, with the right sign in 48 of 62 changes over 0.1 eV. Whether the flat cluster of six is the lower gave the observed wetting in 50 of 59 pairs, and wrongly said 'wets' in 9 and 'does not wet' in 0, while guessing that metals alone are wetted gets 50. No nitride, silica or passivated face was among these. The search can miss a form's lowest cluster, and the slab, its mesh or a sheet's cell can be too small. A search of twice the effort from another seed, on 25 random pairs whose surface mostly stays intact, ended over 0.1 eV lower for 8 of 129 structures and as much higher for 1 (by at most 1.2 eV, or 11% of that one's binding against free atoms). It found 6 forms that the first hadn't, and missed 3. With a denser mesh (and a metal one layer thicker) or a wider sheet, the binding per atom of 12 clusters of four against free atoms moved by at most 0.09 eV (2%). Heaped less flat moved by at most 0.11 eV (10% of its mean size), but for one case whose new search missed the lowest heap, by 2.0 eV."], "members": [{"member": "3 atoms", "note": "Its flat form's atoms differ in height by 1.5 Å, so that form isn't a level layer. A reacted structure lies 0.6 eV lower in r²SCAN+rVV10. Its own record lists doubts.", "r²SCAN+rVV10": 0.07, "PBEsol": 0.32, "rev-vdW-DF2": 0.0}, {"member": "4 atoms", "note": "Its flat form's atoms differ in height by 1.5 Å, so that form isn't a level layer. A reacted structure lies 0.5 eV lower in r²SCAN+rVV10. Its own record lists doubts.", "r²SCAN+rVV10": -0.47, "HSE06+D3(BJ)": -0.17}, {"member": "5 atoms", "note": "Its own record lists doubts.", "r²SCAN+rVV10": -1.52, "PBEsol": -1.86, "rev-vdW-DF2": -1.67}], "agreement": {"margin": 0.05, "all methods": {"on_each_member's_sign": {"agree": 2, "disagree": 0, "too_close_to_tell": 1}, "on_each_pair's_order": {"agree": 1, "disagree": 0}}, "PBEsol against r²SCAN+rVV10": {"on_each_member's_sign": {"agree": 2, "disagree": 0}, "on_each_pair's_order": {"agree": 1, "disagree": 0}, "mean_difference": -0.045, "mean_absolute_difference_as_percent_of_the_mean_size": 37.1, "mean_absolute_difference_in_changes_between_members_as_percent_of_their_mean_size": 37.1}, "rev-vdW-DF2 against r²SCAN+rVV10": {"on_each_member's_sign": {"agree": 1, "disagree": 0, "too_close_to_tell": 1}, "on_each_pair's_order": {"agree": 1, "disagree": 0}, "mean_difference": -0.11, "mean_absolute_difference_as_percent_of_the_mean_size": 13.8, "mean_absolute_difference_in_changes_between_members_as_percent_of_their_mean_size": 5.0}}}]}